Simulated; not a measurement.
{"formula": "Hf4C2Te", "space_group": "R-3m", "property": "orbital make-up of the electronic states", "method": {"name": "r²SCAN, with Löwdin's projections of the states", "program": "our DFT code", "known_error": "In our tests on 61 crystals, our DFT code and VASP agreed within 0.05 eV on a centre and 1 point on a share nine times in ten, but another choice of orbitals often changes a share by 10 to 60% of itself, and typically moves a centre by 0.1 eV, or by 0.3 for an early metal's d and 0.7 for a metal's p."}, "notes": ["Our DFT code projects the states on free atoms' orbitals, made orthogonal by Löwdin's method, and our own script averages over energy, so counts and shares are approximate.", "A shell's centre is the mean energy of the middle 80% of its filled states, over all its element's atoms, and its marks are the means around their 10% and 90% points. Its count includes its share of the bonds, so a formally empty shell has one too.", "Energies are from the Fermi level, and states are counted down to −17 eV. A shell may have gaps between its marks, so its centre is a mean and needn't be a level. Weight in a distant band can pull a mark far out, and the centre too.", "Densities of states are of both spins, and are converged to about 5%, except beside narrow peaks and in dips. Those at the Fermi level are averaged over about 0.1 eV, so beside a steep edge they take in its tail.", "The rest of the states lies in shells that aren't named, such as most elements' outer s, or in no orbital, as between the atoms. Most metals' empty p shells aren't projected on, so their neighbours' counts and shares take in part of that weight.", "These states are calculated without spin–orbit coupling, which would split Hf 5d and Te 5p."], "values": {"filled_shells": {"Hf 5d": {"electrons_per_atom": 2.9, "centre_eV": null, "lower_mark_eV": null, "upper_mark_eV": -0.7}, "C 2p": {"electrons_per_atom": 3.4, "centre_eV": -3.78, "lower_mark_eV": -5.4, "upper_mark_eV": -2.6}, "Te 5s": {"electrons_per_atom": 1.6, "centre_eV": -12.77, "lower_mark_eV": -14.2, "upper_mark_eV": -9.0}, "Te 5p": {"electrons_per_atom": 4.4, "centre_eV": -4.4, "lower_mark_eV": -6.8, "upper_mark_eV": -1.4}}, "states_at_the_fermi_level_per_eV_per_atom": 0.49, "mean_states_per_eV_per_atom_in_ranges_from_the_fermi_level": {"−1.5 to 0 eV": 0.52, "−0.3 to 0 eV": 0.32, "0 to 0.3 eV": 0.5, "0 to 1.5 eV": 0.51}, "shares_at_the_fermi_level_percent": {"Hf 5d": 74, "C 2p": 8, "Te 5p": 6, "the rest": 11}, "states_at_the_fermi_level_per_eV_per_atom_of_its_element": {"Hf 5d": 0.63, "C 2p": 0.14, "Te 5s": 0.014, "Te 5p": 0.19}}, "structure": {"cell": {"a": 3.417, "c": 35.68}, "sites": [["Hf", "6c", 0, 0, 0.1291], ["Hf", "6c", 0, 0, 0.2713], ["C", "6c", 0, 0, 0.4264], ["Te", "3a", 0, 0, 0]], "relaxed_in": "r²SCAN", "starting_structure": "a guess, made by putting other elements into a known structure and scaling its cell"}, "ground_state": {"method": "r²SCAN", "program": "our DFT code", "energy_above_hull_meV_per_atom": 112, "magnetic_order": "none"}, "notes_on_the_results": {"notes": ["Part of Hf 5d lies far down, among the s bands, which pull its lower mark down to −8.7 eV, and can pull its centre too, which comes out at −3.00 eV, so neither is given as a value.", "Within 1.5 eV of the Fermi level the density of states, per eV and atom and averaged over about 0.1 eV, is highest (0.98) at +0.75 eV. It stays above half of that from +0.53 to +0.93 eV. Within 1.5 eV of the Fermi level it is lowest (0.16) at −0.35 eV."]}, "run_times": {"this_property": ["Our DFT code, r²SCAN single point with density of states (7 atoms, 12×12×12 k-mesh, 22×22×22 k-mesh for the density of states): 61 s on 16 vCPUs (AMD EPYC)."]}}